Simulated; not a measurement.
{"series": "Adsorption of the compounds SiX4 on fluorinated β-Ga₂O₃(010), with 2.9 terminal F and 8.7 bridging F per nm², beyond DFT", "what_changes": "the ligands", "about": "These values are gathered from the members' own records, and the series may have further members that aren't given here. A pair of members is compared in the methods that have both. The methods disagree on it if two put it in opposite orders, each by more than any stated margin, and it's otherwise too close to tell if one is within that margin. Signs are counted likewise. A percentage is null where the mean size is within the margin. Agreement between methods doesn't show that they're right.", "quantities": [{"quantity": "adsorption energy, in eV", "methods_and_checks": ["Plane-wave PAW DFT, with one adsorbate in a periodic slab's cell. A learned potential proposed the poses, r²SCAN+rVV10 relaxed the best, and the other functionals took its lowest structure, which they relaxed again on metals and left as it was elsewhere, so another form may be lower in them. Each value is for the lowest structure found in which the adsorbate stays whole, counted from the clean slab and the free adsorbate, and is negative for binding. A member that reacted in every start, or in effect in its lowest structure, is missing. Reactions weren't searched for and no barrier was calculated, so a member with no remark on a lower product may be only metastable too. Members can also differ in their cell, as each one's coverage shows, and unlike surfaces in their slab's thickness and in how fully they're ended. The methods beyond DFT are single points on r²SCAN+rVV10's structures. The RPA takes the whole slab and PBEsol's orbitals, and rSE adds renormalised single excitations. A CCSD(T)-corrected value is RPA+rSE's on the slab, or failing that r²SCAN+rVV10's, plus CCSD(T)'s difference from it on a capped cluster."], "members": [{"member": "SiH4", "note": "0.7 per nm²; H bonded to the surface's Ga at 1.82 Å; counted from a metastable form of the clean slab; in r²SCAN+rVV10 its class is unchecked against measurements; in RPA+rSE its class is unchecked against measurements", "RPA+rSE": -0.56, "RPA": -0.44, "r²SCAN+rVV10": -0.64, "rev-vdW-DF2": -0.53, "RPBE-D3": -0.43, "HSE06-D3": -0.62, "ωB97M-V": -0.59}, {"member": "SiCl4", "note": "0.7 per nm²; Si bonded to the surface's F at 1.81 Å; counted from a metastable form of the clean slab; the search also met a lower product of a reaction, at -1.71 eV in r²SCAN+rVV10; in r²SCAN+rVV10 its class is unchecked against measurements; in RPA+rSE its class is unchecked against measurements", "RPA+rSE": -0.66, "RPA": -0.4, "r²SCAN+rVV10": -0.78, "rev-vdW-DF2": -0.53, "RPBE-D3": -0.16, "HSE06-D3": -0.72, "ωB97M-V": -0.73}], "agreement": {"margin": 0.05, "all methods": {"on_each_member's_sign": {"agree": 2, "disagree": 0}, "on_each_pair's_order": {"agree": 0, "disagree": 1}}, "RPA against RPA+rSE": {"on_each_member's_sign": {"agree": 2, "disagree": 0}, "on_each_pair's_order": {"agree": 0, "disagree": 0, "too_close_to_tell": 1}, "mean_difference": 0.19, "mean_absolute_difference_as_percent_of_the_mean_size": 31.1, "mean_absolute_difference_in_changes_between_members_as_percent_of_their_mean_size": 140.0}, "r²SCAN+rVV10 against RPA+rSE": {"on_each_member's_sign": {"agree": 2, "disagree": 0}, "on_each_pair's_order": {"agree": 1, "disagree": 0}, "mean_difference": -0.1, "mean_absolute_difference_as_percent_of_the_mean_size": 16.4, "mean_absolute_difference_in_changes_between_members_as_percent_of_their_mean_size": 40.0}, "rev-vdW-DF2 against RPA+rSE": {"on_each_member's_sign": {"agree": 2, "disagree": 0}, "on_each_pair's_order": {"agree": 0, "disagree": 0, "too_close_to_tell": 1}, "mean_difference": 0.08, "mean_absolute_difference_as_percent_of_the_mean_size": 13.1, "mean_absolute_difference_in_changes_between_members_as_percent_of_their_mean_size": 100.0}, "RPBE-D3 against RPA+rSE": {"on_each_member's_sign": {"agree": 2, "disagree": 0}, "on_each_pair's_order": {"agree": 0, "disagree": 1}, "mean_difference": 0.315, "mean_absolute_difference_as_percent_of_the_mean_size": 51.6, "mean_absolute_difference_in_changes_between_members_as_percent_of_their_mean_size": 370.0}, "HSE06-D3 against RPA+rSE": {"on_each_member's_sign": {"agree": 2, "disagree": 0}, "on_each_pair's_order": {"agree": 1, "disagree": 0}, "mean_difference": -0.06, "mean_absolute_difference_as_percent_of_the_mean_size": 9.8, "mean_absolute_difference_in_changes_between_members_as_percent_of_their_mean_size": 0.0}, "ωB97M-V against RPA+rSE": {"on_each_member's_sign": {"agree": 2, "disagree": 0}, "on_each_pair's_order": {"agree": 1, "disagree": 0}, "mean_difference": -0.05, "mean_absolute_difference_as_percent_of_the_mean_size": 8.2, "mean_absolute_difference_in_changes_between_members_as_percent_of_their_mean_size": 40.0}}}]}